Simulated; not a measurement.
{"formula": "Ba3Sr2Ti5O15", "space_group": "C2/m", "property": "relaxed structure and ground state", "method": {"name": "PBE+D3", "program": "dft", "in_general": "The crystal is relaxed with density functional theory in a plane-wave PAW code, using PBE+D3, with spin. That is PBE, a GGA functional, with the D3(BJ) correction for dispersion forces. DFT starts from a learned potential's guess (PET-MAD or PET-OMat) where that lies near the starting structure, and from the starting structure too where the guess goes far. A few collinear magnetic orders are tried wherever a moment survives, and the relaxation keeps the starting symmetry unless such an order lowers it. All this is at 0 K, for perfectly ordered crystals, without zero-point energy, spin–orbit coupling or a Hubbard U.", "caveats": ["The real crystal has Ba and Sr at random. This is an ordered model of it, in a supercell of five formula units, which isn't cubic."]}, "values": {"volume_Å3_per_atom": 12.42, "density_g_per_cm3": 5.7, "formation_energy_eV_per_atom": -3.2, "band_gap_eV": 1.84, "least_direct_gap_eV": 1.96, "magnetic_order": "none"}, "structure": {"cell": {"a": 16.79, "b": 5.602, "c": 6.861, "beta": 105.8}, "sites": [["Ba", "2a", 0, 0, 0], ["Ba", "4i", 0.4002, 0, 0.6016], ["Sr", "4i", 0.1997, 0, 0.8005], ["Ti", "2c", 0, 0, 0.5], ["Ti", "4i", 0.2011, 0, 0.2999], ["Ti", "4i", 0.3979, 0, 0.0995], ["O", "2b", 0, 0.5, 0], ["O", "4f", 0.25, 0.25, 0.5], ["O", "4i", 0.1005, 0, 0.3993], ["O", "4i", 0.2994, 0, 0.1991], ["O", "8j", 0.0522, 0.2476, 0.7002], ["O", "8j", 0.1532, 0.2504, 0.0972]], "relaxed_in": "PBE+D3", "starting_structure": "a guess, made by putting Sr on some of the Ba sites of a supercell of BaTiO3", "before_relaxation": {"space_group": "C2/m", "cell": {"a": 16.793, "b": 5.598, "c": 6.856, "beta": 105.79}, "sites": [["Ba", "2a", 0, 0, 0], ["Ba", "4i", 0.4, 0, 0.6], ["Sr", "4i", 0.2, 0, 0.8], ["Ti", "2c", 0, 0, 0.5], ["Ti", "4i", 0.2, 0, 0.3], ["Ti", "4i", 0.4, 0, 0.1], ["O", "2b", 0, 0.5, 0], ["O", "4f", 0.25, 0.25, 0.5], ["O", "4i", 0.1, 0, 0.4], ["O", "4i", 0.3, 0, 0.2], ["O", "8j", 0.05, 0.25, 0.7], ["O", "8j", 0.15, 0.25, 0.1]]}}, "notes_on_the_results": {"notes": ["Relaxed Ba₃Sr₂Ti₅O₁₅: space group C2/m, 25 atoms in the primitive cell, 12.42 Å³ per atom, 5.70 g/cm³", "Neighbours: Ba1 and Ba2 have 12 O at 2.79 to 2.85 Å [BaO₁₂ cuboctahedron]. Sr has 12 O at 2.75 to 2.81 Å [SrO₁₂ cuboctahedron]. Ti1, Ti2 and Ti3 have 6 O at 1.95 to 2.01 Å [TiO₆ octahedron]. O1 has 2 Ti at 2.01 Å (180° apart) and 4 Ba (2 at 2.79 and 2 at 2.80 Å). O2 and O6 have 2 Ti at 1.97 to 1.98 Å (178 to 180° apart), 2 Ba at 2.80 to 2.85 Å and 2 Sr at 2.75 to 2.81 Å. O3 and O5 have 2 Ti at 1.98 to 1.99 Å (179 to 180° apart), 3 Ba at 2.80 to 2.83 Å and 1 Sr at 2.76 to 2.80 Å. O4 has 2 Ti at 1.95 and 1.96 Å (180° apart), 3 Sr (1 at 2.79 and 2 at 2.80 Å) and 1 Ba at 2.82 Å. The shortest Sr–Ti distance is 3.40 Å, Ba–Ti 3.42 Å, Ti–Ti 3.91 Å, Ba–Sr 3.95 Å, Ba–Ba 3.95 Å and Sr–Sr 3.96 Å.", "Formation energy: −3.200 eV per atom, from bcc Ba (space group Im-3m), fcc Sr (space group Fm-3m), ω-Ti (space group P6/mmm; PBE+D3 puts this form 15 meV per atom lower than hcp Ti) and O₂ molecules.", "Magnetism: no moments survive from a start with parallel spins.", "Band gap (PBE+D3): 1.84 eV, indirect, from the zone-boundary point k = (1, 0, −0.5) to Γ. The least direct gap is 1.96 eV, at a point near k = (0.1, 0.06, 0.11). Here k is in the reciprocal axes of the conventional cell."]}, "run_times": {"this_calculation": ["The learned potential PET-MAD, first guess at the structure, which DFT may not use (25 atoms): 16 s on 4 vCPUs (AMD EPYC).", "PBE+D3 single point (25 atoms, 36 k-points, spin-polarised): 27 s on 4 vCPUs (Intel Xeon).", "PBE+D3 single point (25 atoms, 144 k-points): 16 s on 16 vCPUs (AMD EPYC).", "PBE+D3 relaxation (25 atoms, 36 k-points, 4 steps): 8 s on 16 vCPUs (AMD EPYC).", "PBE+D3 single point with band energies, 2 runs (25 atoms, 36 k-points): 8 s (bands at 72 k-points) and 14 s (bands at 86 k-points) on 16 vCPUs (AMD EPYC).", "PBE+D3 single point with band energies, 2 runs (25 atoms, 36 k-points): 18 s (bands at 10 k-points) and 22 s (bands at 35 k-points) on 4 vCPUs (Intel Xeon).", "s-dftd3, D3 dispersion energies at several volumes (25 atoms): 1 s on 4 vCPUs (AMD EPYC).", "Together these used 18 vCPU-minutes."]}}